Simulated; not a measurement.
{"material": "amorphous Si₆₀Al₂₆Y₈La₆ oxynitride with 6% N", "family": "silicate, aluminate and oxynitride glasses", "design": {"Al": 26, "Mg": 0, "Sr": 0, "La": 6, "Y": 8, "Sc": 0, "Ta": 0, "Ti": 0, "nitrogen": 6}, "nominal_atomic_percent": {"Si": 21.84, "Al": 9.46, "Y": 2.91, "La": 2.18, "O": 59.79, "N": 3.82}, "method": "One small cell of this glass, which a learned potential quenched from the melt. r²SCAN in the DFT code relaxed the atoms without spin, in a cell whose volume the potential had set, and HSE06 was run on the result. A gap lies between a cell's highest filled and lowest empty levels at Γ, so tail and defect states count. The formation energy is from the elements' crystals and O₂ and N₂ molecules, with no correction. The quench is many orders of magnitude faster than any real melt's, and the glass has no hydrogen or pores, so a deposited film may be denser or lighter. This composition may crystallise, unmix or lose nitrogen when it is really melted.", "check_against_measurements": "None of these values has been checked against measurements.", "atoms_in_the_cell": {"Al": 8, "La": 2, "N": 3, "O": 49, "Si": 17, "Y": 3}, "shows_crystalline_order": false, "formation_energy_ev_per_atom": -2.995, "r2scan_gap_ev": 3.978, "hse06_gap_ev": 5.101, "relaxation": {"converged": true, "steps": 7, "energy_change_ev": -0.097, "largest_force_left_ev_per_angstrom": 0.065}, "structure_from_the_learned_potential": {"cubic_cell_side_angstrom": 10.438, "positions_angstrom": {"Al": [[9.808, 8.095, 4.844], [5.778, 5.837, 3.496], [2.336, 3.545, 9.467], [9.135, 2.339, 2.158], [2.363, 8.408, 7.783], [5.989, 8.903, 1.701], [1.144, 0.352, 1.672], [7.941, 9.002, 8.236]], "La": [[0.591, 5.605, 3.427], [4.929, 5.896, 7.438]], "N": [[2.627, 1.782, 8.868], [10.225, 9.411, 1.447], [0.525, 0.942, 0.024]], "O": [[9.574, 6.499, 5.538], [8.815, 5.08, 9.89], [3.834, 7.727, 8.51], [2.194, 5.296, 5.69], [1.538, 10.365, 4.148], [1.359, 6.947, 7.88], [3.555, 8.637, 3.872], [5.925, 9.099, 5.153], [6.396, 5.856, 9.104], [0.208, 1.532, 2.812], [9.218, 4.019, 5.134], [3.442, 3.96, 0.305], [1.545, 9.443, 8.952], [0.347, 6.176, 0.804], [9.744, 1.041, 5.298], [2.537, 4.369, 2.856], [2.721, 4.728, 8.178], [9.394, 7.248, 3.074], [4.282, 10.161, 8.661], [1.098, 7.851, 4.316], [10.197, 9.044, 6.317], [4.962, 4.973, 2.287], [5.482, 0.052, 2.378], [4.806, 1.385, 0.154], [2.637, 9.047, 6.233], [4.853, 3.899, 6.285], [0.719, 3.864, 9.954], [7.966, 2.357, 3.499], [0.156, 4.733, 7.261], [9.657, 3.979, 1.757], [8.13, 10.289, 6.981], [8.032, 5.152, 7.284], [5.112, 8.607, 0.26], [8.482, 1.226, 1.0], [5.354, 2.009, 8.044], [6.294, 8.574, 8.287], [0.231, 0.87, 7.729], [8.673, 7.351, 8.597], [7.152, 2.588, 5.949], [8.761, 9.39, 3.949], [2.864, 0.347, 1.718], [6.914, 4.75, 4.202], [4.95, 1.543, 5.307], [7.692, 8.754, 1.526], [1.508, 2.465, 4.97], [4.967, 6.564, 4.97], [5.746, 7.594, 2.938], [8.943, 9.685, 9.511], [4.214, 2.48, 2.47]], "Si": [[7.95, 5.865, 8.783], [9.349, 5.143, 6.335], [4.993, 8.104, 4.36], [9.483, 0.16, 0.316], [1.621, 5.447, 7.203], [10.134, 4.733, 0.354], [9.004, 8.693, 2.439], [4.245, 1.286, 9.056], [4.952, 8.774, 9.128], [3.785, 3.995, 1.845], [2.202, 8.964, 4.704], [4.332, 1.008, 1.681], [1.287, 0.698, 8.99], [7.749, 3.478, 4.663], [0.652, 1.273, 4.395], [9.728, 0.105, 6.657], [5.56, 2.453, 6.487]], "Y": [[0.076, 7.857, 9.859], [3.33, 3.393, 4.737], [7.048, 0.38, 4.734]]}}, "structure_relaxed_by_dft": {"cubic_cell_side_angstrom": 10.438, "positions_angstrom": {"Al": [[9.82, 8.11, 4.851], [5.785, 5.846, 3.501], [2.343, 3.548, 9.455], [9.12, 2.333, 2.161], [2.386, 8.418, 7.782], [5.992, 8.906, 1.673], [1.142, 0.341, 1.651], [7.942, 8.992, 8.253]], "La": [[0.603, 5.609, 3.422], [4.962, 5.878, 7.457]], "N": [[2.633, 1.776, 8.886], [10.22, 9.402, 1.453], [0.49, 0.948, 0.021]], "O": [[9.552, 6.528, 5.569], [8.827, 5.053, 9.888], [3.851, 7.716, 8.507], [2.151, 5.311, 5.655], [1.56, 10.381, 4.206], [1.375, 6.958, 7.862], [3.549, 8.631, 3.84], [5.905, 9.105, 5.146], [6.394, 5.849, 9.145], [0.194, 1.51, 2.82], [9.21, 4.041, 5.168], [3.478, 3.955, 0.278], [1.574, 9.455, 8.957], [0.346, 6.163, 0.79], [9.751, 1.034, 5.315], [2.536, 4.376, 2.823], [2.71, 4.714, 8.143], [9.392, 7.239, 3.081], [4.311, 10.17, 8.579], [1.103, 7.862, 4.305], [10.244, 9.053, 6.317], [4.97, 4.971, 2.297], [5.477, 0.04, 2.381], [4.814, 1.337, 0.138], [2.7, 9.003, 6.222], [4.821, 3.908, 6.263], [0.734, 3.839, 9.977], [7.974, 2.364, 3.532], [0.137, 4.766, 7.292], [9.667, 3.964, 1.753], [8.143, 10.273, 6.981], [7.994, 5.185, 7.289], [5.122, 8.674, 0.223], [8.453, 1.19, 1.04], [5.333, 2.068, 8.054], [6.302, 8.534, 8.246], [0.228, 0.865, 7.743], [8.679, 7.338, 8.628], [7.123, 2.612, 5.96], [8.75, 9.391, 3.949], [2.859, 0.35, 1.7], [6.912, 4.758, 4.223], [4.952, 1.516, 5.339], [7.698, 8.741, 1.516], [1.482, 2.489, 4.96], [4.975, 6.575, 4.972], [5.749, 7.606, 2.928], [8.94, 9.678, 9.526], [4.207, 2.475, 2.451]], "Si": [[7.941, 5.851, 8.812], [9.328, 5.171, 6.361], [4.988, 8.102, 4.349], [9.461, 0.151, 0.333], [1.611, 5.452, 7.184], [10.143, 4.714, 0.354], [8.997, 8.683, 2.452], [4.25, 1.277, 9.04], [4.96, 8.781, 9.088], [3.792, 3.994, 1.824], [2.217, 8.964, 4.708], [4.336, 0.998, 1.67], [1.286, 0.705, 9.006], [7.75, 3.491, 4.684], [0.647, 1.278, 4.4], [9.746, 0.1, 6.667], [5.528, 2.475, 6.49]], "Y": [[0.091, 7.857, 9.85], [3.315, 3.386, 4.708], [7.019, 0.381, 4.757]]}}, "run_times": ["a learned potential's quench at 7 K/ps in LAMMPS, 4 melts to a run, 4 runs (399 to 401 atoms): 3,789 to 5,169 s each on 4 vCPUs (AMD EPYC).", "a learned potential's quench of 6 small cells in LAMMPS (77 atoms): 306 s on 4 vCPUs (AMD EPYC).", "r²SCAN relaxation, 6 runs (77 to 82 atoms): 21 to 100 s each on 16 vCPUs (AMD EPYC, Intel Xeon).", "r²SCAN single point, 6 runs (77 to 82 atoms): 6 to 12 s each on 16 vCPUs (AMD EPYC).", "HSE06 single point, 6 runs (77 to 82 atoms): 15 to 32 s each on 16 vCPUs (AMD EPYC, Intel Xeon)."]}